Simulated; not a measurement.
{"material": "Fm-3m Al(100) on Fdd2 TiP₂S₆(100)", "family": "metals on semiconductors and insulators", "design": {"substrate": "TiP2S6", "film": "Al", "fit": 1}, "method": "One abrupt interface between two stoichiometric slabs in vacuum, at 0 K, with the film strained to the substrate. Indices are on the axes of each space group's standard setting. Each crystal was relaxed beforehand in r²SCAN+rVV10 in VASP. The learned potential PET-MAD ranked its faces and endings, and with D3 chose the arrangement, and but for magnetic metals and some other magnets set the film's thinning and inner displacements and each slab's far face, which DFT holds as they are. r²SCAN+rVV10 in our DFT code (PAW, 480 eV, dipole correction) relaxed up to 6 Å on each side of the interface, and the same atoms of each slab alone, for up to three pairs of endings. The values are those of the pair with the highest work of separation less the cost of its two cuts, which is the potential's less what the bare slabs gain in DFT. Band edges are those of the unstrained bulk crystals in HSE06, plus any spin–orbit shift from r²SCAN in VASP, lined up by the atoms' potentials in each slab's middle, and followed to the interface along any field there.", "check_against_measurements": {"summary": "The barriers were compared with published measurements on 249 pairs, whatever face was measured and with a pair's two barriers related by its measured gap, and were 0.45 eV off for electrons and 0.53 for holes (root mean square), with the largest misses on wide gaps. Their differences between two substrates under one metal beat predicting none, though for electrons only narrowly without the gaps of over 5 eV, but those between two metals on one substrate didn't: they were 0.44 eV off against 0.38, though 70% of those measured at 0.2 eV or more had the right sign. The works were compared with those of 62 pairs, mostly from liquid drops on ceramics or glass and then raised by 28% (the median by which the solid metals' calculated surface energies exceed their liquids' measured surface tensions), and were 0.76 J/m² too high on average, most of all on nitrides, SiC and diamond, and their differences were worse than predicting none (1.04 against 0.54 J/m²). The dipole is unchecked. Where two metals' barriers were calculated to differ by 0.65 eV or more, the measured difference was typically a third of that, so a ranking of metals is the calculation's, and may not hold in real contacts. The 25 electron barriers that were calculated at 0.6 eV or less, with 1.5 eV or more for holes, were 0.5 eV too low on average. About a fifth of the library was added after this comparison: most of its magnets, ordered alloys and semimetals, every crystal of over 24 atoms, and those with Pr, Nd or a noble gas. Eleven electron barriers with those metals, seven of them Cr's, were then 0.77 eV off, or 0.43 without Cr on BN, which was 2.2 eV too low. Three more were stopped unfinished.", "properties": {"electron barrier": {"bar": "missed, with an error in a change of substrate of 0.63 eV, against a bar of 0.40 and 1.31 for predicting no change", "least_change_taken_as_resolved": "0.65 eV"}, "hole barrier": {"bar": "missed, with an error in a change of substrate of 0.80 eV, against a bar of 0.40 and 1.71 for predicting no change", "least_change_taken_as_resolved": "0.8 eV"}}, "failed": {"a barrier's change between two metals on one substrate": "an error of 0.44 eV, against a bar of 0.40 and 0.38 for predicting no change", "work of separation": "an error in a change of 1.04 J/m², against a bar of 0.45 and 0.54 for predicting no change"}}, "warnings": ["Nothing tests how far the two crystals would react in time, or whether this interface could be grown. Other faces, endings or oxygen contents can give very different values."], "caution": "Some of these results are doubtful; see the notes after them.", "substrate": {"formula": "TiP2S6", "space_group": "Fdd2", "lattice_lengths_A": [7.633, 11.07, 21.064], "face": "(100)", "cells_in_the_ending": 1, "outer_planes_before_relaxing": "S₂, P at 1.2 Å, TiS₄ at 2.0 Å, P₂ at 3.0 Å (the cut goes through a plane of TiS₆, and leaves it partly filled, with S₂)", "on_the_relaxed_bare_face": "each element's outermost atom lies at a depth of 0.0 Å for S, 1.1 Å for P and 2.2 Å for Ti", "hse06_gap_eV": 2.33, "r2scan_rvv10_gap_without_spin_orbit_coupling_eV": 1.57, "spin_orbit_coupling_included": false, "bare_ionisation_energy_eV": 7.03, "bare_electron_affinity_eV": 4.71}, "film": {"formula": "Al", "space_group": "Fm-3m", "lattice_lengths_A": [3.978, 3.978, 3.978], "face": "(100)", "cells_in_the_ending": 1, "outer_planes_before_relaxing": "Al, Al at 2.0 Å", "note": "The lattice lengths are the unstrained crystal's, and the bare levels the strained film's.", "bare_work_function_eV": 4.27}, "fit": "15 cells of Al(100) on 1 of TiP₂S₆(100), with [035] along [010], in 116.6 Å² and 180 atoms; the film is strained by +3.3% and −4.9% in the plane and +1.1% along its normal", "values": {"electron_barrier_eV": 0.52, "hole_barrier_eV": 1.81, "work_of_separation_J_per_m2": 0.92, "shortest_distance_across_A": 2.26, "interface_dipole_eV": -0.96}, "standard_errors": {}, "definitions": {"electron_barrier_eV": "The substrate's conduction edge less the Fermi level.", "hole_barrier_eV": "The Fermi level less the substrate's valence edge.", "work_of_separation_J_per_m2": "The energy to part the interface into two relaxed slabs, with the film still strained.", "shortest_distance_across_A": "The shortest distance between an atom of the substrate and one of the film.", "interface_dipole_eV": "How far joining raises the film's levels against the substrate's, from where a common vacuum level puts them."}, "search": ["the learned potential PET-MAD, with D3's dispersion, relaxed 32 placings, and has a work of separation of 1.00 J/m² for this one", "TiP₂S₆ ends, before relaxing and in one cell of its face, in S₂, P at 1.2 Å, TiS₄ at 2.0 Å, P₂ at 3.0 Å (the cut goes through a plane of TiS₆, and leaves it partly filled, with S₂)"], "other_endings": [], "bonding": "shortest distance across 2.26 Å (Al–S, the film's atom first); contacts within 1.17 times their covalent radii and 0.7 Å of both atoms' shortest: Al–S 8.6 per nm² at 2.26–2.50 Å, Al–P 3.4 per nm² at 2.40–2.58 Å, Al–Ti 0.9 per nm² at 2.89 Å", "structure": {"cell_A": [[11.07, 0.0, 0.0], [-5.535, 10.532, 0.0], [0.0, 0.0, 44.8]], "symbols": "S S P S S Ti S S P P S S S Ti S S S P P S S S Ti S S S P P S S S Ti S S S P P S S S Ti S S S P P S S S Ti S S S P P S S S Ti S S S P P S S S Ti S S S P P S S S Ti S S S P P S S Ti S S P S S Al Al Al Al Al Al Al Al Al Al Al Al Al Al Al Al Al Al Al Al Al Al Al Al Al Al Al Al Al Al Al Al Al Al Al Al Al Al Al Al Al Al Al Al Al Al Al Al Al Al Al Al Al Al Al Al Al Al Al Al Al Al Al Al Al Al Al Al Al Al Al Al Al Al Al Al Al Al Al Al Al Al Al Al Al Al Al Al Al Al", "substrate_atoms": 90, "positions_from_the_learned_potential_A": [[7.41, 0.26, 6.66], [8.14, 3.62, 6.93], [7.43, 1.81, 7.76], [5.14, 5.65, 8.19], [5.78, 2.41, 8.81], [7.09, 4.41, 8.81], [-0.29, 1.65, 8.67], [5.67, 8.95, 8.54], [8.92, 1.78, 9.44], [5.96, 7.12, 9.3], [8.62, 3.55, 10.45], [2.42, 0.29, 10.24], [-3.23, 6.52, 9.76], [11.05, 0.0, 10.43], [2.9, 7.03, 10.64], [8.65, 0.18, 10.64], [2.54, 3.62, 10.55], [4.83, 7.13, 11.22], [2.09, 1.85, 11.46], [5.47, 8.81, 12.15], [0.33, 5.54, 12.2], [0.23, 1.64, 12.23], [2.75, 5.27, 12.33], [5.33, 1.66, 12.46], [5.2, 5.48, 12.31], [0.22, 8.88, 12.48], [3.46, 1.86, 13.19], [0.7, 7.12, 13.4], [3.02, 3.61, 14.11], [7.96, 0.27, 14.12], [2.56, 6.91, 14.15], [5.54, 0.01, 14.25], [-2.56, 6.91, 14.35], [3.11, 0.27, 14.37], [8.05, 3.61, 14.39], [-0.7, 7.12, 15.1], [7.61, 1.86, 15.31], [-0.25, 8.88, 16.02], [5.88, 5.54, 16.03], [5.75, 1.64, 16.06], [-2.77, 5.27, 16.16], [-0.21, 1.64, 16.26], [-0.34, 5.54, 16.28], [5.79, 8.88, 16.3], [9.0, 1.86, 17.01], [6.23, 7.12, 17.21], [8.56, 3.61, 17.92], [2.43, 0.27, 17.94], [-2.98, 6.91, 17.97], [0.0, 0.01, 18.07], [2.98, 6.91, 18.16], [8.64, 0.27, 18.19], [2.51, 3.61, 18.21], [4.84, 7.12, 18.92], [2.07, 1.86, 19.12], [5.28, 8.88, 19.83], [0.34, 5.54, 19.85], [0.21, 1.64, 19.87], [2.77, 5.27, 19.97], [5.32, 1.64, 20.07], [5.19, 5.54, 20.1], [0.25, 8.88, 20.11], [3.46, 1.86, 20.83], [0.71, 7.12, 21.04], [3.0, 3.6, 21.75], [8.02, 0.23, 21.71], [2.57, 6.92, 21.79], [5.56, 0.0, 21.85], [-2.55, 7.04, 22.03], [3.16, 0.28, 22.05], [8.28, 3.58, 21.9], [-0.66, 7.18, 22.78], [7.71, 1.86, 22.83], [-0.14, 8.91, 23.69], [5.88, 5.42, 23.32], [5.87, 1.72, 23.63], [8.23, 5.29, 23.62], [-0.05, 1.6, 24.15], [-0.41, 5.58, 23.97], [5.67, 8.8, 23.63], [9.09, 1.83, 24.57], [5.83, 7.02, 24.62], [8.57, 3.6, 25.53], [-3.31, 6.78, 25.52], [5.46, 10.13, 25.62], [2.18, 5.55, 26.39], [8.54, 0.16, 25.68], [4.93, 7.84, 26.62], [-3.16, 10.47, 25.74], [5.34, 4.22, 26.53], [3.07, 4.11, 38.14], [4.74, 3.05, 36.1], [3.08, 4.11, 34.07], [4.73, 3.06, 32.03], [3.05, 4.13, 30.04], [4.38, 2.86, 28.09], [1.23, 0.6, 38.14], [-2.64, 10.08, 36.1], [1.23, 0.6, 34.07], [-2.64, 10.03, 32.05], [1.23, 0.69, 30.11], [-2.47, 9.27, 27.62], [0.49, 3.41, 38.14], [2.15, 2.35, 36.1], [0.49, 3.41, 34.07], [2.15, 2.38, 32.08], [0.47, 3.42, 30.12], [2.27, 1.33, 27.56], [4.92, 7.62, 38.14], [6.58, 6.56, 36.1], [4.92, 7.62, 34.07], [6.61, 6.53, 32.02], [4.95, 7.59, 30.02], [6.87, 6.81, 27.82], [4.18, 10.43, 38.14], [5.84, 9.37, 36.1], [4.18, 10.43, 34.07], [5.84, 9.36, 32.03], [4.11, 10.51, 30.08], [5.86, 9.5, 28.3], [8.98, 2.71, 38.14], [-0.43, 1.65, 36.1], [8.98, 2.7, 34.07], [-0.46, 1.66, 32.08], [8.95, 2.7, 29.96], [-0.35, 1.64, 28.07], [2.34, 6.92, 38.14], [4.0, 5.86, 36.1], [2.34, 6.92, 34.07], [4.01, 5.84, 32.05], [2.39, 6.89, 30.09], [4.04, 5.81, 27.79], [1.6, 9.73, 38.14], [3.26, 8.67, 36.1], [1.6, 9.73, 34.07], [3.26, 8.68, 32.03], [1.5, 9.83, 30.04], [3.18, 8.74, 28.19], [6.4, 2.0, 38.14], [8.06, 0.95, 36.1], [6.4, 2.0, 34.07], [8.02, 0.96, 32.04], [6.33, 2.07, 29.99], [7.94, 0.95, 27.92], [5.66, 4.81, 38.14], [7.32, 3.76, 36.1], [5.66, 4.81, 34.07], [7.31, 3.77, 32.0], [5.66, 4.88, 29.96], [7.16, 3.67, 27.91], [-0.25, 6.22, 38.14], [1.41, 5.16, 36.1], [-0.24, 6.22, 34.07], [1.41, 5.16, 32.09], [-0.16, 6.15, 30.04], [1.52, 3.81, 27.71], [-0.98, 9.03, 38.14], [0.68, 7.97, 36.1], [-0.98, 9.02, 34.07], [0.69, 7.98, 32.03], [-0.96, 8.92, 29.96], [1.14, 7.18, 27.71], [3.81, 1.3, 38.14], [5.47, 0.25, 36.1], [3.81, 1.3, 34.07], [5.46, 0.23, 32.1], [3.79, 1.2, 30.13], [5.29, 0.27, 28.05], [-2.83, 5.51, 38.14], [-1.17, 4.46, 36.1], [-2.83, 5.51, 34.07], [-1.2, 4.47, 32.03], [-2.8, 5.5, 29.82], [-1.2, 4.24, 27.84], [-3.57, 8.32, 38.14], [-1.91, 7.27, 36.1], [-3.57, 8.32, 34.07], [-1.88, 7.22, 32.04], [-3.53, 8.31, 30.05], [-1.42, 6.92, 27.83]], "relaxed_positions_A": [[7.41, 0.26, 6.66], [8.14, 3.62, 6.93], [7.43, 1.81, 7.76], [5.14, 5.65, 8.19], [5.78, 2.41, 8.81], [7.09, 4.41, 8.81], [-0.29, 1.65, 8.67], [5.67, 8.95, 8.54], [8.92, 1.78, 9.44], [5.96, 7.12, 9.3], [8.62, 3.55, 10.45], [2.42, 0.29, 10.24], [-3.23, 6.52, 9.76], [11.05, 0.0, 10.43], [2.9, 7.03, 10.64], [8.65, 0.18, 10.64], [2.54, 3.62, 10.55], [4.83, 7.13, 11.22], [2.09, 1.85, 11.46], [5.47, 8.81, 12.15], [0.33, 5.54, 12.2], [0.23, 1.64, 12.23], [2.75, 5.27, 12.33], [5.33, 1.66, 12.46], [5.2, 5.48, 12.31], [0.22, 8.88, 12.48], [3.46, 1.86, 13.19], [0.7, 7.12, 13.4], [3.02, 3.61, 14.11], [7.96, 0.27, 14.12], [2.56, 6.91, 14.15], [5.54, 0.01, 14.25], [-2.56, 6.91, 14.35], [3.11, 0.27, 14.37], [8.05, 3.61, 14.39], [-0.7, 7.12, 15.1], [7.61, 1.86, 15.31], [-0.25, 8.88, 16.02], [5.88, 5.54, 16.03], [5.75, 1.64, 16.06], [-2.77, 5.27, 16.16], [-0.21, 1.64, 16.26], [-0.34, 5.54, 16.28], [5.79, 8.88, 16.3], [9.0, 1.86, 17.01], [6.23, 7.12, 17.21], [8.56, 3.61, 17.92], [2.43, 0.27, 17.94], [-2.98, 6.91, 17.97], [0.0, 0.01, 18.07], [2.98, 6.91, 18.16], [8.64, 0.27, 18.19], [2.51, 3.61, 18.21], [4.84, 7.12, 18.92], [2.07, 1.86, 19.12], [5.28, 8.88, 19.83], [0.34, 5.54, 19.85], [0.21, 1.64, 19.87], [2.77, 5.27, 19.97], [5.32, 1.64, 20.07], [5.19, 5.54, 20.1], [0.25, 8.88, 20.11], [3.46, 1.86, 20.83], [0.69, 7.12, 21.05], [3.0, 3.61, 21.74], [8.05, 0.23, 21.68], [2.56, 6.9, 21.79], [5.6, 0.03, 21.87], [-2.57, 7.1, 22.05], [3.17, 0.3, 22.07], [8.37, 3.57, 21.88], [-0.68, 7.19, 22.79], [7.79, 1.87, 22.8], [-0.13, 8.93, 23.68], [5.93, 5.3, 23.14], [5.93, 1.73, 23.61], [8.18, 5.31, 23.64], [-0.0, 1.61, 24.1], [-0.42, 5.6, 23.97], [5.57, 8.66, 23.59], [9.13, 1.85, 24.56], [5.62, 6.81, 24.56], [8.59, 3.62, 25.47], [-3.52, 6.69, 25.56], [5.5, 10.06, 25.47], [2.22, 5.55, 26.47], [8.58, 0.2, 25.69], [4.83, 8.01, 26.77], [-3.2, 10.38, 25.74], [5.36, 4.19, 26.56], [3.07, 4.11, 38.16], [4.73, 3.05, 36.11], [3.07, 4.11, 34.09], [4.73, 3.08, 32.08], [3.06, 4.13, 30.07], [4.4, 2.85, 28.1], [1.23, 0.6, 38.16], [-2.65, 10.07, 36.11], [1.23, 0.6, 34.09], [-2.64, 10.03, 32.09], [1.23, 0.67, 30.14], [-2.44, 9.19, 27.63], [0.49, 3.41, 38.16], [2.15, 2.35, 36.11], [0.49, 3.4, 34.09], [2.15, 2.37, 32.12], [0.48, 3.41, 30.14], [2.36, 1.26, 27.58], [4.92, 7.62, 38.16], [6.58, 6.56, 36.11], [4.92, 7.62, 34.09], [6.61, 6.55, 32.06], [4.95, 7.61, 30.08], [6.79, 6.82, 27.91], [4.18, 10.43, 38.16], [5.84, 9.37, 36.11], [4.18, 10.42, 34.09], [5.84, 9.35, 32.09], [4.12, 10.47, 30.08], [5.9, 9.53, 28.28], [8.98, 2.7, 38.16], [-0.43, 1.65, 36.11], [8.98, 2.7, 34.09], [-0.45, 1.65, 32.11], [8.97, 2.67, 29.99], [-0.3, 1.65, 28.07], [2.33, 6.92, 38.16], [3.99, 5.86, 36.11], [2.34, 6.91, 34.09], [4.02, 5.85, 32.11], [2.39, 6.89, 30.11], [4.08, 5.8, 27.88], [1.6, 9.72, 38.16], [3.26, 8.67, 36.11], [1.6, 9.72, 34.09], [3.25, 8.68, 32.07], [1.48, 9.86, 30.09], [3.07, 8.74, 28.24], [6.39, 2.0, 38.16], [8.05, 0.94, 36.11], [6.39, 2.0, 34.09], [8.03, 0.96, 32.08], [6.33, 2.09, 30.02], [7.98, 0.97, 27.99], [5.65, 4.81, 38.16], [7.32, 3.75, 36.11], [5.66, 4.81, 34.09], [7.31, 3.77, 32.06], [5.66, 4.89, 30.02], [7.17, 3.68, 27.98], [-0.25, 6.21, 38.16], [1.41, 5.16, 36.11], [-0.25, 6.21, 34.09], [1.42, 5.14, 32.13], [-0.15, 6.12, 30.07], [1.58, 3.76, 27.74], [-0.99, 9.02, 38.16], [0.67, 7.97, 36.11], [-0.99, 9.02, 34.09], [0.68, 7.97, 32.06], [-0.98, 8.93, 29.99], [1.07, 7.13, 27.74], [3.81, 1.3, 38.16], [5.47, 0.24, 36.11], [3.81, 1.3, 34.09], [5.46, 0.25, 32.13], [3.78, 1.23, 30.17], [5.3, 0.26, 28.08], [-2.83, 5.51, 38.16], [-1.17, 4.46, 36.11], [-2.83, 5.51, 34.09], [-1.19, 4.45, 32.09], [-2.79, 5.49, 29.9], [-1.16, 4.22, 27.93], [-3.57, 8.32, 38.16], [-1.91, 7.26, 36.11], [-3.57, 8.32, 34.09], [-1.88, 7.22, 32.07], [-3.54, 8.32, 30.07], [-1.5, 6.84, 27.9]], "largest_force_eV_per_A": 0.046}, "notes_on_the_results": {"known_limit": "Against measurements of liquid metals on crystals with a gap, this method's works of separation did worse than predicting no change. They are those of ideal, clean faces, and can be many times the measured ones, above all on diamond, SiC and nitrides. Our DFT code often warns that a k-mesh, which is shifted off Γ, lacks the crystal's symmetry. For 107 bulk crystals with that warning, the HSE06 gaps were within 0.1 eV of VASP's. Its effect on the slabs is untested. ", "warnings": ["TiP₂S₆'s bare levels, and so the dipole, are those of its partly filled plane, and may be far from a real surface's. So may the line-up, where the crystals hardly bond.", "The joined cell has rearranged, moving an atom of S in TiP₂S₆ by 3.5 Å and an atom of Al in Al by 1.4 Å, and another search could end elsewhere.", "The crystals have begun to react or mix, and the values include that. These atoms have lost at least half of their shortest bonds to their own crystal, and are bonded to the other: 3 S of TiP₂S₆ (from P to Al) and 1 P of TiP₂S₆ (from S to Al).", "Alone, the slab of TiP₂S₆ has rearranged, moving an atom of Ti by 1.5 Å. Its bare levels are that slab's, and the work is measured against it."]}, "run_times": ["structure search with the learned potential PET-MAD and D3 (180 atoms): 417 s on 16 vCPUs (AMD EPYC).", "r²SCAN+rVV10 potentials and edges of a bulk crystal in our DFT code (18 atoms): 48 s on 16 vCPUs (Intel Xeon).", "HSE06 band edges of a bulk crystal in our DFT code (18 atoms): 22 s on 16 vCPUs (AMD EPYC).", "r²SCAN+rVV10 relaxation of a slab in our DFT code, 3 runs (90 to 180 atoms): 59 to 295 s each on 16 vCPUs (AMD EPYC, Intel Xeon).", "r²SCAN+rVV10 single point of a slab in our DFT code, 3 runs (90 to 180 atoms): 51 to 396 s each on 16 vCPUs (AMD EPYC)."]}